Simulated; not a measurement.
{"property": "segregation of a dopant, solute or vacancy to a planar fault", "host": "InAs", "host_structure": "zinc-blende", "fault": "coherent twin boundary on (1 1 1)", "guest": "Ti on a site of In, at a charge of +1", "series": ["Guests on sites of In at the coherent twin boundary on (1 1 1) in zinc-blende InAs"], "definition": "A segregation energy is that of the cell with the guest at a site, less that with it at the reference, 8.4 Å from the fault's middle. A negative one means that the fault binds the guest. The twin is a rotated one, which keeps the crystal's polarity. The cell has a uniform background of opposite charge, and no free carriers. The record is for this charge alone, which needn't be the stable one. The fault is polar: in r²SCAN an electron's potential energy steps by +0.012 eV across it, as the height rises towards the cation face. So a positive guest lies 0.012 eV higher anywhere below the fault, until free carriers screen the step. Its energies are shifted to count from the crystal on the other side, with the repeated cell's own field taken out. Every method takes r²SCAN's step, so they agree more than they otherwise would.", "method": "r²SCAN, with plane waves and PAW, in a fixed periodic cell of 240 sites, in which the faults lie 18 Å apart and the guest 15.0 Å from its images. The learned potential PET-MAD, which knows no charge, relaxed 20 starts, with the guest or its neighbours pushed off each site. r²SCAN relaxed every atom, from each ideal site, shaken and without symmetry. The plane waves faded out smoothly about a cutoff of 390 eV, with Gaussian smearing of 0.01 eV, and energies are taken to zero width. The k-mesh was 2×2×1, shifted off Γ. The DFT code's search for lower electronic states ran on each final structure, and included magnetic ones. HSE06 and PBEsol repeated the main sites as single points on r²SCAN's structures, at 330 and 330 eV. The structures were scaled by 0.996 for PBEsol, which brings the pure host to that functional's own volume. There is no spin–orbit coupling, and no vibration or temperature. Neighbours are listed out to 3.23 Å, or to 1.22 times the nearest one's distance if that is more.", "known_errors": "No segregation energy has been checked against a measurement. Wider or longer cells moved ten guests' energies by 0.003 eV (3%) on average, and at most by 0.019. A search with about three times the starts, and harder shakes, changed one of 32 cases drawn at random by over 0.01 eV: an interstitial H, by 0.08. None of those guests had a lone pair.", "segregation_energy_on_the_site_nearest_the_fault's_middle_eV": {"r2SCAN": -0.043, "HSE06": -0.039, "PBEsol": -0.056}, "agreement": "The methods agree on the sign. They span 0.017, or 37% of their mean size.", "sites": [{"height_ang": -1.33, "segregation_energy_eV": {"r2SCAN": -0.043, "HSE06": -0.039, "PBEsol": -0.056}, "r2SCAN": {"without_the_guest": {"stacking": "hexagonal", "neighbours_ang": "3 As at 2.647, 1 As at 2.654", "bader_charge_e": 0.85}, "neighbours_ang": "1 As at 2.489, 3 As at 2.501", "move_off_the_site_ang": 0.01, "bader_charge_e": 1.55, "gap_on_a_mesh_that_misses_the_band_edges_eV": 0.82}}, {"height_ang": 2.21, "segregation_energy_eV": {"r2SCAN": -0.016, "HSE06": -0.015, "PBEsol": -0.022}, "r2SCAN": {"without_the_guest": {"stacking": "cubic", "neighbours_ang": "4 As at 2.645", "bader_charge_e": 0.85}, "neighbours_ang": "4 As at 2.499", "move_off_the_site_ang": 0.02, "bader_charge_e": 1.56, "gap_on_a_mesh_that_misses_the_band_edges_eV": 0.78}}, {"height_ang": -4.86, "segregation_energy_eV": {"r2SCAN": 0.003}, "r2SCAN": {"without_the_guest": {"stacking": "cubic", "neighbours_ang": "4 As at 2.645", "bader_charge_e": 0.85}, "neighbours_ang": "1 As at 2.492, 3 As at 2.499", "move_off_the_site_ang": 0.01, "bader_charge_e": 1.55, "gap_on_a_mesh_that_misses_the_band_edges_eV": 0.79}}, {"height_ang": 5.73, "segregation_energy_eV": {"r2SCAN": 0.003}, "r2SCAN": {"without_the_guest": {"stacking": "cubic", "neighbours_ang": "4 As at 2.645", "bader_charge_e": 0.84}, "neighbours_ang": "2 As at 2.496, 2 As at 2.499", "move_off_the_site_ang": 0.0, "bader_charge_e": 1.55, "gap_on_a_mesh_that_misses_the_band_edges_eV": 0.78}}, {"height_ang": -8.38, "role": "the reference", "stands_at_eV": 0.012, "r2SCAN": {"without_the_guest": {"stacking": "cubic", "neighbours_ang": "4 As at 2.645", "bader_charge_e": 0.84}, "neighbours_ang": "2 As at 2.496, 2 As at 2.499", "move_off_the_site_ang": 0.0, "bader_charge_e": 1.55, "gap_on_a_mesh_that_misses_the_band_edges_eV": 0.79}}], "clean_fault_r2SCAN": {"energy_mJ_per_m2": 13.7, "expansion_along_the_normal_ang": 0.008, "volume_for_each_site_ang3": 28.51}, "perfect_crystal_r2SCAN": {"space_group": "F-43m (216)", "unstrained_cell_to_which_the_indices_refer": {"a_ang": 6.109, "b_ang": 6.109, "c_ang": 6.109, "alpha": 90.0, "beta": 90.0, "gamma": 90.0}, "bulk_modulus_at_fixed_shape_and_sites_GPa": 57, "unstrained_gap_eV": 0.09}, "structures_r2SCAN": {"about": "The atoms are those nearest the guest, in Å from it, with z along the fault's normal.", "cell_ang": [[12.959, -7.482, 0.0], [0.0, 14.964, 0.0], [0.0, 0.0, 35.287]], "at_a_height_of_-1.33_ang": ["Ti 0.000 0.000 0.000", "As -0.001 -0.001 2.489", "As 0.001 -2.353 -0.848", "As -2.038 1.176 -0.848", "As 2.039 1.176 -0.847", "In 2.139 3.737 -0.003", "In -4.306 -0.020 -0.003", "In -2.137 3.739 -0.004", "In 2.165 1.249 3.508", "In 4.307 -0.019 -0.004", "In -2.167 -3.722 -0.002", "In 2.169 -3.721 -0.004", "In -2.167 1.249 3.508", "In -0.001 -2.502 3.508", "In -2.139 1.234 -3.540", "In 2.141 1.235 -3.540", "In 0.001 -2.472 -3.540"], "at_the_reference": ["Ti 0.000 0.000 0.000", "As 0.001 0.000 2.494", "As 0.000 -2.357 -0.828", "As 2.042 1.179 -0.828", "As -2.042 1.178 -0.828", "In 2.140 1.235 -3.523", "In 0.000 -2.471 -3.523", "In -2.140 1.235 -3.523", "In -2.163 -1.249 3.509", "In 2.164 -1.249 3.508", "In 0.001 2.499 3.508", "In 2.141 3.739 0.013", "In 4.308 -0.016 0.012", "In -2.168 -3.723 0.012", "In 2.167 -3.723 0.012", "In -4.308 -0.016 0.012", "In -2.141 3.739 0.012"]}, "run_times": ["r²SCAN relaxation of the perfect crystal, in the DFT code (2 atoms): 10 s on 8 vCPUs (AMD EPYC).", "r²SCAN relaxation of a fault, with single points of it and of the perfect crystal, in the DFT code, 2 runs (20 to 40 atoms): 141 to 866 s each on 16 vCPUs (AMD EPYC, Intel Xeon).", "a search of a guest's sites and forms on the learned potential PET-MAD (240 atoms): 127 s on 16 vCPUs (AMD EPYC).", "r²SCAN runs of the wide cell without a guest, in the DFT code, 2 runs (240 atoms): 112 to 528 s each on 16 vCPUs (AMD EPYC, AMD EPYC 9755).", "r²SCAN relaxation and single point of a guest at one site, in the DFT code, 5 runs (240 atoms): 1,176 to 3,454 s each on 16 vCPUs (AMD EPYC, Intel Xeon).", "HSE06 single points on r²SCAN's structures, in the DFT code (240 atoms): 170 s on one H100.", "PBEsol search for the perfect crystal's volume, in the DFT code (2 atoms): 4 s on 8 vCPUs (AMD EPYC).", "PBEsol single points on r²SCAN's structures, in the DFT code, 3 runs (240 atoms): 1,418 to 3,398 s each on 16 vCPUs (AMD EPYC 9755, Intel Xeon, Intel Xeon 6975P-C)."]}